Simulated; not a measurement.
{"material": "P6₃/mmc LiNbO₂(0001) on I-42m Zr₃GeO₈(101)", "family": "junctions of semiconductors and insulators", "design": {"substrate": "Zr3GeO8", "film": "LiNbO2", "fit": 1}, "method": "One abrupt interface between two stoichiometric slabs in vacuum, at 0 K, with the film strained to the substrate. Indices are on the axes of each space group's standard setting. Each crystal was relaxed beforehand in r²SCAN+rVV10 in VASP. The learned potential PET-MAD ranked its faces and endings, and with D3 chose the arrangement, and but for magnetic metals and some other magnets set the film's thinning and inner displacements and each slab's far face, which DFT holds as they are. r²SCAN+rVV10 in our DFT code (PAW, 480 eV, dipole correction) relaxed up to 6 Å on each side of the interface, and the same atoms of each slab alone, for up to three pairs of endings. The values are those of the pair with the highest work of separation less the cost of its two cuts, which is the potential's less what the bare slabs gain in DFT. Band edges are those of the unstrained bulk crystals in HSE06, plus any spin–orbit shift from r²SCAN in VASP, lined up by the atoms' potentials in each slab's middle, and followed to the interface along any field there.", "check_against_measurements": {"summary": "The valence offsets were compared with published measurements on 103 pairs, whatever face was measured, and the conduction offsets on 40, many of them derived from measured gaps. They were 0.91 and 0.93 eV off (root mean square). Half of the valence offsets were within 0.38 eV, but 19 missed by over 1 eV, and the worst by 3.9 eV. Sorted afterwards, those with a face that is said to be made neutral by a partly filled plane, or with a warning of a field, did no better than predicting no change, and those with a gap of over 6 eV were about 1.2 eV off. The work and the dipole are unchecked. About a fifth of the library was added after this comparison: most of its magnets, ordered alloys and semimetals, every crystal of over 24 atoms, and those with Pr, Nd or a noble gas.", "properties": {"valence offset": {"bar": "missed, with a mean error in a change of 0.92 eV, against a bar of 0.35 and 1.76 for predicting no change", "least_change_taken_as_resolved": "0.95 eV"}, "conduction offset": {"bar": "missed, with a mean error in a change of 0.70 eV, against a bar of 0.35 and 1.42 for predicting no change", "least_change_taken_as_resolved": "0.95 eV"}}}, "known_limit": "Our DFT code often warns that a k-mesh, which is shifted off Γ, lacks the crystal's symmetry. For 107 bulk crystals with that warning, the HSE06 gaps were within 0.1 eV of VASP's. Its effect on the slabs is untested.", "warnings": ["Nothing tests how far the two crystals would react in time, or whether this interface could be grown. Other faces, endings or oxygen contents can give very different values."], "caution": "Some of these results are doubtful; see the notes after them.", "substrate": {"formula": "Zr3GeO8", "space_group": "I-42m", "lattice_lengths_A": [5.009, 5.009, 10.454], "face": "(101)", "cells_in_the_ending": 1, "outer_planes_before_relaxing": "ZrO, O₂ at 0.8 Å, Ge at 1.4 Å, O₂ at 2.0 Å", "on_the_relaxed_bare_face": "each element's outermost atom lies at a depth of 0.0 Å for O, 0.6 Å for Zr and 1.2 Å for Ge", "hse06_gap_eV": 5.72, "r2scan_rvv10_gap_without_spin_orbit_coupling_eV": 4.58, "spin_orbit_coupling_included": true, "bare_ionisation_energy_eV": 7.28, "bare_electron_affinity_eV": 1.57}, "film": {"formula": "LiNbO2", "space_group": "P6_3/mmc", "lattice_lengths_A": [2.896, 2.896, 10.366], "face": "(0001)", "cells_in_the_ending": 2, "outer_planes_before_relaxing": "Li, O₂ at 1.3 Å, Nb₂ at 2.6 Å", "on_the_relaxed_bare_face": "each element's outermost atom lies at a depth of 0.0 Å for Li, 0.9 Å for O and 2.2 Å for Nb", "note": "The lattice lengths are the unstrained crystal's, and the bare levels the strained film's.", "hse06_gap_eV": 2.36, "r2scan_rvv10_gap_without_spin_orbit_coupling_eV": 1.85, "spin_orbit_coupling_included": true, "bare_ionisation_energy_eV": 1.84, "bare_electron_affinity_eV": -0.52}, "fit": "8 cells of LiNbO₂(0001) on 2 of Zr₃GeO₈(101), with [01-10] along [010], in 58.1 Å² and 224 atoms; the film is strained by +0.1% and −0.1% in the plane and +0.1% along its normal", "values": {"valence_offset_eV": 3.5, "conduction_offset_eV": 0.14, "work_of_separation_J_per_m2": 1.9, "shortest_distance_across_A": 1.88, "interface_dipole_eV": -1.94, "alignment": "between types I and II, as the two conduction edges are nearly level"}, "standard_errors": {}, "definitions": {"valence_offset_eV": "The film's valence edge less the substrate's.", "conduction_offset_eV": "The film's conduction edge less the substrate's.", "work_of_separation_J_per_m2": "The energy to part the interface into two relaxed slabs, with the film still strained.", "shortest_distance_across_A": "The shortest distance between an atom of the substrate and one of the film.", "interface_dipole_eV": "How far joining raises the film's levels against the substrate's, from where a common vacuum level puts them."}, "search": ["the learned potential PET-MAD, with D3's dispersion, relaxed 48 placings of 3 pairs of endings, and has a work of separation of 2.25 J/m² for this one", "Zr₃GeO₈ ends, before relaxing and in one cell of its face, in ZrO, O₂ at 0.8 Å, Ge at 1.4 Å, O₂ at 2.0 Å", "LiNbO₂(0001) is made neutral by a partly filled outer plane, and ends, before relaxing and in 2 cells of its face, in Li, O₂ at 1.3 Å, Nb₂ at 2.6 Å"], "other_endings": ["in the same DFT with Zr₃GeO₈ ending in O, ZrO at 0.6 Å, ZrO at 1.5 Å, O at 1.8 Å (the cut goes through a plane of O₂, and leaves it partly filled, with O), which ranks 0.35 J/m² behind: valence offset +3.36 eV, conduction offset +0.00 eV, dipole −2.69 eV and work of separation 1.72 J/m², with a bare ionisation energy of 7.89 eV for Zr₃GeO₈ and Li–O nearest across (its joined cell's furthest atom, of Li, moved 2.43 Å; less sure, for states deep in a bare slab's gap, a rearranged joined cell and the start of a reaction or of mixing)", "in the same DFT with Zr₃GeO₈ ending in ZrO, O at 0.3 Å, ZrO at 1.2 Å, O₂ at 1.8 Å, which ranks 0.40 J/m² behind: valence offset +4.10 eV, conduction offset +0.74 eV, dipole −1.51 eV and work of separation 1.51 J/m², with a bare ionisation energy of 7.44 eV for Zr₃GeO₈ and Li–O nearest across (its joined cell's furthest atom, of Li, moved 3.47 Å; less sure, for states deep in a bare slab's gap and a rearranged joined cell)"], "bonding": "shortest distance across 1.88 Å (Li–O, the film's atom first); contacts within 1.17 times their covalent radii and 0.7 Å of both atoms' shortest: Li–O 15.5 per nm² at 1.88–2.11 Å, O–Zr 6.9 per nm² at 2.18–2.64 Å, Li–Ge 1.7 per nm² at 2.49 Å", "structure": {"cell_A": [[5.009, 0.0, 0.0], [0.0, 11.592, 0.0], [0.0, 0.0, 51.84]], "symbols": "O Zr O O Zr O O Ge O O Zr O O Zr O O Zr O O Ge O O Zr O O Zr O O Zr O O Ge O O Zr O O Zr O O Zr O O Ge O O Zr O O Zr O O Zr O O Ge O O Zr O O Zr O O Zr O O Ge O O Zr O O Zr O O Zr O O Ge O O Zr O O Zr O O Zr O O Ge O O Zr O Li O O Nb Nb O O Li Li O O Nb Nb O O Li Li O O Nb Nb O O Li Li O O Nb Nb O O Li Li O O Nb Nb O O Li Li O O Nb Nb O O Li Li O O Nb Nb O O Li Li O O Nb Nb O O Li Li O O Nb Nb O O Li Li O O Nb Nb O O Li Li O O Nb Nb O O Li Li O O Nb Nb O O Li Li O O Nb Nb O O Li Li O O Nb Nb O O Li Li O O Nb Nb O O Li Li O O Nb Nb O O Li", "substrate_atoms": 96, "positions_from_the_learned_potential_A": [[1.46, 1.52, 6.6], [0.29, 3.01, 7.27], [0.95, 4.84, 6.94], [3.69, 4.41, 7.94], [2.46, 0.46, 7.97], [4.07, 1.76, 8.43], [1.43, 2.84, 8.89], [2.61, 4.14, 9.29], [1.48, 5.36, 9.85], [1.53, 0.38, 9.86], [5.0, 1.65, 10.37], [3.62, 3.61, 10.62], [0.96, 3.16, 11.4], [0.01, 5.1, 11.53], [3.49, 1.23, 11.68], [1.07, 0.77, 12.4], [2.5, 2.74, 12.64], [4.02, 4.03, 13.12], [1.44, 4.87, 13.21], [0.0, 0.39, 13.77], [3.94, 1.69, 14.33], [1.52, 2.54, 14.43], [0.0, 3.82, 14.9], [1.07, 0.0, 15.14], [0.99, 5.34, 15.86], [2.5, 1.47, 16.03], [3.49, 3.39, 16.2], [1.07, 2.93, 16.92], [2.5, 4.91, 17.16], [1.52, 0.39, 17.64], [3.94, 1.24, 17.73], [0.0, 2.55, 18.29], [3.98, 3.88, 18.87], [1.57, 4.72, 19.0], [2.47, 0.18, 19.4], [1.06, 2.17, 19.7], [3.52, 1.69, 20.32], [2.6, 3.6, 20.54], [3.63, 5.55, 20.76], [1.31, 5.08, 21.54], [4.94, 1.29, 21.67], [1.71, 2.22, 22.18], [4.14, 3.41, 22.11], [0.19, 4.62, 22.8], [1.67, 11.57, 23.74], [4.14, 1.37, 23.66], [2.28, 1.96, 24.08], [1.24, 3.87, 24.04], [3.97, 7.32, 6.6], [2.79, 8.81, 7.27], [3.45, 10.64, 6.94], [1.18, 10.21, 7.94], [4.97, 6.25, 7.97], [1.57, 7.55, 8.43], [3.94, 8.64, 8.89], [0.1, 9.93, 9.29], [3.98, 11.16, 9.85], [4.03, 6.18, 9.86], [2.49, 7.44, 10.37], [1.12, 9.4, 10.62], [3.47, 8.96, 11.4], [2.52, 10.9, 11.53], [0.98, 7.02, 11.68], [3.57, 6.56, 12.4], [0.0, 8.54, 12.64], [1.52, 9.82, 13.12], [3.94, 10.67, 13.21], [2.5, 6.18, 13.77], [1.44, 7.49, 14.33], [4.02, 8.34, 14.43], [2.5, 9.62, 14.9], [3.57, 5.8, 15.14], [3.49, 11.14, 15.86], [0.0, 7.26, 16.03], [0.99, 9.19, 16.2], [3.57, 8.73, 16.92], [0.0, 10.7, 17.16], [4.02, 6.19, 17.64], [1.44, 7.04, 17.73], [2.5, 8.35, 18.29], [1.45, 9.66, 18.89], [4.04, 10.51, 19.0], [0.02, 5.99, 19.35], [3.56, 7.96, 19.67], [1.0, 7.5, 20.39], [0.03, 9.43, 20.54], [1.03, 11.33, 20.82], [3.64, 10.93, 21.51], [2.51, 7.0, 21.62], [4.06, 8.22, 22.12], [1.38, 9.18, 22.39], [2.65, 10.35, 22.82], [4.23, 5.91, 23.55], [1.7, 6.96, 23.55], [0.01, 7.89, 23.88], [3.81, 9.85, 24.06], [4.75, 3.25, 45.24], [3.91, 4.7, 44.4], [1.35, 3.25, 44.33], [3.03, 6.15, 43.08], [0.55, 4.7, 43.02], [3.86, 4.7, 41.74], [1.39, 3.25, 41.7], [4.7, 3.25, 40.47], [2.21, 4.7, 40.47], [3.04, 6.15, 39.2], [0.54, 4.7, 39.2], [3.87, 4.7, 37.88], [1.37, 3.25, 37.88], [3.04, 6.15, 36.55], [0.54, 4.7, 36.55], [4.71, 3.25, 35.28], [2.21, 4.7, 35.28], [3.88, 4.7, 34.01], [1.37, 3.25, 34.01], [3.04, 6.15, 32.69], [0.54, 4.7, 32.69], [3.88, 4.7, 31.36], [1.37, 3.25, 31.36], [4.72, 3.25, 30.07], [2.2, 4.71, 30.08], [3.01, 6.14, 28.83], [0.53, 4.7, 28.84], [3.86, 4.7, 27.51], [1.4, 3.26, 27.5], [3.01, 6.14, 26.26], [0.51, 4.7, 26.3], [4.87, 3.31, 25.19], [4.75, 6.15, 45.24], [3.91, 7.6, 44.4], [1.35, 6.15, 44.33], [3.03, 9.05, 43.08], [0.55, 7.6, 43.02], [3.86, 7.6, 41.74], [1.39, 6.15, 41.7], [4.7, 6.15, 40.47], [2.21, 7.6, 40.47], [3.04, 9.04, 39.2], [0.54, 7.6, 39.2], [3.87, 7.59, 37.88], [1.37, 6.14, 37.88], [3.04, 9.04, 36.55], [0.54, 7.59, 36.55], [4.71, 6.15, 35.28], [2.21, 7.6, 35.28], [3.88, 7.59, 34.01], [1.37, 6.15, 34.01], [3.04, 9.04, 32.69], [0.54, 7.6, 32.69], [3.88, 7.6, 31.36], [1.37, 6.15, 31.36], [4.71, 6.15, 30.08], [2.2, 7.59, 30.09], [3.03, 9.05, 28.88], [0.5, 7.59, 28.84], [3.84, 7.6, 27.51], [1.34, 6.16, 27.49], [3.0, 9.06, 26.34], [0.46, 7.65, 26.15], [2.46, 5.51, 24.54], [4.75, 9.05, 45.24], [3.91, 10.49, 44.4], [1.35, 9.04, 44.33], [3.03, 0.35, 43.08], [0.55, 10.49, 43.02], [3.86, 10.5, 41.74], [1.39, 9.05, 41.7], [4.7, 9.04, 40.47], [2.21, 10.49, 40.47], [3.04, 0.35, 39.2], [0.54, 10.49, 39.2], [3.87, 10.49, 37.88], [1.37, 9.04, 37.88], [3.04, 0.35, 36.55], [0.54, 10.49, 36.55], [4.71, 9.04, 35.28], [2.21, 10.49, 35.28], [3.88, 10.49, 34.01], [1.37, 9.04, 34.01], [3.04, 0.35, 32.69], [0.54, 10.49, 32.69], [3.88, 10.49, 31.36], [1.37, 9.05, 31.36], [4.7, 9.03, 30.1], [2.2, 10.49, 30.1], [3.07, 0.38, 28.86], [0.54, 10.51, 28.88], [3.89, 10.49, 27.56], [1.35, 9.04, 27.55], [3.06, 0.35, 26.23], [0.57, 10.51, 26.27], [2.38, 10.46, 25.27], [4.75, 0.35, 45.24], [3.91, 1.8, 44.4], [1.35, 0.35, 44.33], [3.03, 3.25, 43.08], [0.55, 1.8, 43.02], [3.86, 1.8, 41.74], [1.39, 0.35, 41.7], [4.7, 0.35, 40.47], [2.21, 1.8, 40.47], [3.04, 3.25, 39.2], [0.54, 1.8, 39.2], [3.87, 1.8, 37.88], [1.37, 0.35, 37.88], [3.04, 3.25, 36.55], [0.54, 1.8, 36.55], [4.71, 0.35, 35.28], [2.21, 1.8, 35.28], [3.88, 1.8, 34.01], [1.37, 0.35, 34.01], [3.04, 3.25, 32.69], [0.54, 1.8, 32.69], [3.88, 1.8, 31.36], [1.37, 0.35, 31.36], [4.72, 0.36, 30.09], [2.22, 1.81, 30.08], [3.06, 3.23, 28.83], [0.56, 1.82, 28.83], [3.91, 1.79, 27.49], [1.4, 0.36, 27.54], [3.08, 3.18, 26.09], [0.64, 1.8, 26.15], [4.85, 11.39, 24.63]], "relaxed_positions_A": [[1.46, 1.52, 6.6], [0.29, 3.01, 7.27], [0.95, 4.84, 6.94], [3.69, 4.41, 7.94], [2.46, 0.46, 7.97], [4.07, 1.76, 8.43], [1.43, 2.84, 8.89], [2.61, 4.14, 9.29], [1.48, 5.36, 9.85], [1.53, 0.38, 9.86], [5.0, 1.65, 10.37], [3.62, 3.61, 10.62], [0.96, 3.16, 11.4], [0.01, 5.1, 11.53], [3.49, 1.23, 11.68], [1.07, 0.77, 12.4], [2.5, 2.74, 12.64], [4.02, 4.03, 13.12], [1.44, 4.87, 13.21], [0.0, 0.39, 13.77], [3.94, 1.69, 14.33], [1.52, 2.54, 14.43], [0.0, 3.82, 14.9], [1.07, 0.0, 15.14], [0.99, 5.34, 15.86], [2.5, 1.47, 16.03], [3.49, 3.39, 16.2], [1.07, 2.93, 16.92], [2.5, 4.91, 17.16], [1.52, 0.39, 17.64], [3.94, 1.24, 17.73], [0.0, 2.55, 18.29], [3.95, 3.86, 18.84], [1.54, 4.71, 18.97], [2.49, 0.19, 19.42], [1.08, 2.19, 19.67], [3.54, 1.7, 20.29], [2.58, 3.6, 20.55], [3.56, 5.56, 20.75], [1.24, 5.12, 21.51], [4.94, 1.29, 21.7], [1.7, 2.2, 22.2], [4.14, 3.39, 22.01], [0.15, 4.59, 22.78], [1.62, 11.52, 23.67], [4.08, 1.36, 23.64], [2.23, 1.91, 24.17], [1.2, 3.86, 23.99], [3.97, 7.32, 6.6], [2.79, 8.81, 7.27], [3.45, 10.64, 6.94], [1.18, 10.21, 7.94], [4.97, 6.25, 7.97], [1.57, 7.55, 8.43], [3.94, 8.64, 8.89], [0.1, 9.93, 9.29], [3.98, 11.16, 9.85], [4.03, 6.18, 9.86], [2.49, 7.44, 10.37], [1.12, 9.4, 10.62], [3.47, 8.96, 11.4], [2.52, 10.9, 11.53], [0.98, 7.02, 11.68], [3.57, 6.56, 12.4], [0.0, 8.54, 12.64], [1.52, 9.82, 13.12], [3.94, 10.67, 13.21], [2.5, 6.18, 13.77], [1.44, 7.49, 14.33], [4.02, 8.34, 14.43], [2.5, 9.62, 14.9], [3.57, 5.8, 15.14], [3.49, 11.14, 15.86], [0.0, 7.26, 16.03], [0.99, 9.19, 16.2], [3.57, 8.73, 16.92], [0.0, 10.7, 17.16], [4.02, 6.19, 17.64], [1.44, 7.04, 17.73], [2.5, 8.35, 18.29], [1.44, 9.65, 18.84], [4.04, 10.51, 18.96], [-0.01, 5.98, 19.4], [3.57, 7.98, 19.66], [1.01, 7.48, 20.31], [0.06, 9.41, 20.55], [1.03, 11.36, 20.77], [3.7, 10.95, 21.49], [2.45, 7.07, 21.66], [4.15, 8.11, 22.14], [1.61, 9.16, 22.06], [2.66, 10.36, 22.77], [4.08, 5.79, 23.57], [1.54, 7.03, 23.57], [-0.24, 7.7, 24.08], [3.76, 9.78, 24.02], [4.76, 3.26, 45.23], [3.91, 4.71, 44.4], [1.36, 3.26, 44.32], [3.04, 6.16, 43.07], [0.56, 4.71, 43.01], [3.87, 4.71, 41.73], [1.4, 3.26, 41.7], [4.7, 3.26, 40.46], [2.22, 4.71, 40.47], [3.05, 6.16, 39.19], [0.54, 4.71, 39.19], [3.88, 4.71, 37.87], [1.38, 3.26, 37.87], [3.05, 6.16, 36.55], [0.54, 4.71, 36.55], [4.72, 3.26, 35.28], [2.21, 4.71, 35.28], [3.89, 4.71, 34.01], [1.38, 3.26, 34.01], [3.05, 6.16, 32.68], [0.55, 4.71, 32.68], [3.89, 4.71, 31.36], [1.38, 3.26, 31.36], [4.73, 3.26, 30.06], [2.21, 4.71, 30.08], [3.03, 6.13, 28.82], [0.55, 4.69, 28.8], [3.89, 4.72, 27.46], [1.42, 3.27, 27.44], [3.03, 6.18, 26.22], [0.53, 4.74, 26.25], [4.84, 3.34, 25.16], [4.76, 6.16, 45.23], [3.91, 7.61, 44.4], [1.36, 6.16, 44.32], [3.04, 9.06, 43.07], [0.56, 7.61, 43.01], [3.87, 7.61, 41.73], [1.4, 6.16, 41.7], [4.7, 6.16, 40.46], [2.22, 7.61, 40.47], [3.05, 9.05, 39.19], [0.54, 7.61, 39.19], [3.88, 7.6, 37.87], [1.38, 6.16, 37.87], [3.05, 9.05, 36.55], [0.54, 7.6, 36.55], [4.72, 6.16, 35.28], [2.21, 7.61, 35.28], [3.89, 7.6, 34.01], [1.38, 6.16, 34.01], [3.05, 9.05, 32.68], [0.55, 7.61, 32.68], [3.89, 7.61, 31.36], [1.38, 6.16, 31.36], [4.72, 6.15, 30.09], [2.2, 7.6, 30.1], [3.04, 9.06, 28.86], [0.52, 7.59, 28.83], [3.85, 7.61, 27.52], [1.36, 6.16, 27.49], [3.02, 9.04, 26.31], [0.47, 7.65, 26.14], [2.29, 5.44, 24.62], [4.76, 9.06, 45.23], [3.91, 10.5, 44.4], [1.36, 9.06, 44.32], [3.04, 0.36, 43.07], [0.56, 10.5, 43.01], [3.87, 10.51, 41.73], [1.4, 9.06, 41.7], [4.7, 9.05, 40.46], [2.22, 10.5, 40.47], [3.05, 0.36, 39.19], [0.54, 10.5, 39.19], [3.88, 10.5, 37.87], [1.38, 9.05, 37.87], [3.05, 0.36, 36.55], [0.54, 10.5, 36.55], [4.72, 9.05, 35.28], [2.21, 10.5, 35.28], [3.89, 10.5, 34.01], [1.38, 9.05, 34.01], [3.05, 0.36, 32.68], [0.55, 10.5, 32.68], [3.89, 10.5, 31.36], [1.38, 9.06, 31.36], [4.71, 9.05, 30.1], [2.21, 10.5, 30.1], [3.08, 0.39, 28.8], [0.55, 10.53, 28.84], [3.9, 10.5, 27.52], [1.36, 9.06, 27.54], [3.06, 0.35, 26.13], [0.58, 10.5, 26.22], [2.31, 10.4, 25.23], [4.76, 0.36, 45.23], [3.91, 1.81, 44.4], [1.36, 0.36, 44.32], [3.04, 3.26, 43.07], [0.56, 1.81, 43.01], [3.87, 1.81, 41.73], [1.4, 0.36, 41.7], [4.7, 0.36, 40.46], [2.22, 1.81, 40.47], [3.05, 3.26, 39.19], [0.54, 1.81, 39.19], [3.88, 1.81, 37.87], [1.38, 0.36, 37.87], [3.05, 3.26, 36.55], [0.54, 1.81, 36.55], [4.72, 0.36, 35.28], [2.21, 1.81, 35.28], [3.89, 1.81, 34.01], [1.38, 0.36, 34.01], [3.05, 3.26, 32.68], [0.55, 1.81, 32.68], [3.89, 1.81, 31.36], [1.38, 0.36, 31.36], [4.73, 0.37, 30.08], [2.24, 1.82, 30.06], [3.08, 3.24, 28.76], [0.58, 1.83, 28.77], [3.92, 1.8, 27.42], [1.41, 0.37, 27.48], [3.08, 3.19, 25.99], [0.67, 1.81, 26.05], [4.77, 11.35, 24.66]], "largest_force_eV_per_A": 0.033}, "notes_on_the_results": {"warnings": ["Alone, the slab of LiNbO₂ has states deep in its gap, as a face that isn't fully reconstructed does. Its bare levels, the dipole and the work may therefore be far from a real surface's, and so may the line-up where the crystals hardly bond.", "The joined cell has rearranged, moving an atom of Li in LiNbO₂ by 3.3 Å, and another search could end elsewhere."]}, "run_times": ["structure search with the learned potential PET-MAD and D3 (224 atoms): 1,282 s on 16 vCPUs (AMD EPYC).", "r²SCAN+rVV10 potentials and edges of a bulk crystal in our DFT code, 2 runs (8 to 12 atoms): 8 to 9 s each on 16 vCPUs (AMD EPYC, Intel Xeon).", "HSE06 band edges of a bulk crystal in our DFT code, 2 runs (8 to 12 atoms): 5 to 13 s each on 16 vCPUs (AMD EPYC).", "r²SCAN+rVV10 relaxation of a slab in our DFT code, 8 runs (96 to 224 atoms): 89 to 3,727 s each on 16 vCPUs (AMD EPYC, Intel Xeon).", "r²SCAN+rVV10 single point of a slab in our DFT code, 6 runs (96 to 224 atoms): 32 to 265 s each on 16 vCPUs (AMD EPYC, Intel Xeon).", "r²SCAN+rVV10 relaxation of a slab in our DFT code (128 atoms): 248 s on 16 vCPUs (AMD EPYC).", "r²SCAN+rVV10 single point of a slab in our DFT code (128 atoms): 158 s on 16 vCPUs (Intel Xeon)."]}